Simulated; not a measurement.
{"title": "Ordered monolayers of R–PO(OH)₂ (R = undec-10-enyl) on bare rutile SnO₂(110)", "method": "Plane-wave PAW DFT in VASP 6.6.1, at 0 K with no vibrations. rev-vdW-DF2 relaxed the structures, and r²SCAN+rVV10, optB88-vdW and BEEF-vdW are single points on those. The three vdW-DFs use VASP's recommended PAW datasets at 500 eV, and r²SCAN+rVV10 harder ones at 600 eV. The single points have real-space projectors, a dipole correction and on a metal a finer mesh of k-points than the relaxations. Smearing is Gaussian, of 0.15 eV on a metal and otherwise 0.03, and energies are extrapolated to none. At each density, rigid molecules with extended chains were packed from random starts, the learned potential PET-MAD-S with D3 relaxed and varied the best of those, and DFT relaxed the lowest few. The free molecule is the lowest of up to four conformers, with its chain extended. A second search on the potential began from the lowest arrangements of the heads and their protons that it had found with ethyl tails.", "known_errors": "This kind of calculation missed our marks against measured monolayers, each of which was compared at its measured density, or else at the one with the lowest energy per molecule. For 33 layers the change of work function was off by 0.5 to 0.6 eV (69 to 87%, by the functional), mostly too negative, which is about as poor as guessing one value. Only 8 of those were measured from a clean face, and there rev-vdW-DF2 was off by 0.4 eV (56%). The tilts of 22 were off by 23° (109%), mostly too large. The thicknesses of 13 were off by 18%, and the densities of 18 by 19%, both mostly too small. The energies are unchecked. A second, harder search of 55 random layers found a packing over 0.1 eV lower for 3 of them, by up to 0.3 eV (16%). It moved their changes of work function, which depend strongly on the packing, by about 0.14 eV (12%) on average, and by up to 1.6 eV. Finer k-points moved 16 layers' energies by at most 0.02 eV (0.3% on average). The layer is a perfect crystal with at most three molecules in its cell, on a flat face. So small a cell can space the heads unevenly, which overstates a layer's crowding. A real layer has disordered chains, domains and pinholes, and may rebuild the face, as thiolates do on Cu, Ag and Au by binding adatoms. The search started from the stated form of the head, with acidic protons free to move, so another form may be lower. No barrier to forming the layer, or to its falling apart, was calculated. The energies leave out the entropy that a gas loses on binding, and any solvent, so they don't by themselves say which density forms. ", "face": {"name": "bare rutile SnO₂(110)", "made": "The slab was cut from the bulk crystal, with 4 trilayers, of which the lowest 2 are held. Its back is bare and relaxed. It keeps the lattice constants of r²SCAN+rVV10, and was relaxed again in each layer's own cell.", "caveat": "Binding on this face changes with the number of layers. On the bare slab, split water is bound about 0.1 eV (6%) more weakly than with five or six."}, "molecule": {"formula": "C₁₁H₂₃O₃P", "smiles": "OP(=O)(O)CCCCCCCCCC=C", "R": "undec-10-enyl"}, "equation": "R–PO(OH)₂ → RPO₃H* + H*", "notation": "* marks what is on the face, and a negative energy is downhill from the clean face and the gas. The H* is on one of the face's anions. A tilt is from the face's normal, and the thickness runs from the clean face's highest atom to each molecule's highest, both other than H, and is averaged over the cell's molecules. The change of work function is that of the vacuum level over the face, against that under the slab. It leaves out band bending.", "layers": [{"molecules_per_nm²": 4.66, "area_per_molecule_Å²": 21.5, "molecules_in_the_cell": 2, "k_points": "3×3", "energy_of_the_equation_per_molecule_eV": {"rev-vdW-DF2": -3.32, "r²SCAN+rVV10": -3.67, "optB88-vdW": -3.82, "BEEF-vdW": -2.58}, "energy_per_area_in_rev-vdW-DF2_eV_per_nm²": -15.5, "change_of_work_function_eV": {"rev-vdW-DF2": -1.78, "r²SCAN+rVV10": -1.81, "optB88-vdW": -1.78, "BEEF-vdW": -1.71}, "tilt_of_each_tail_degrees": [36, 38], "thickness_Å": 13.8, "gauche_bonds_within_the_cell's_tails": 0, "each_molecule's_bonds_to_the_face_Å": ["O–Sn 2.11, O–Sn 2.14", "none"], "packings_relaxed_with_the_potential": 476, "DFT's_other_packings_above_it_eV_per_molecule": [0.03, 0.2], "notes_on_the_results": {"doubts": ["Not every molecule has a bond to the face, going by distances.", "Protons moved as it relaxed. In each cell the molecules have given 1 to the face, where by the equation they give 2. The values are of the relaxed structure."]}}, {"molecules_per_nm²": 3.11, "area_per_molecule_Å²": 32.2, "molecules_in_the_cell": 2, "k_points": "2×3", "energy_of_the_equation_per_molecule_eV": {"rev-vdW-DF2": -4.06, "r²SCAN+rVV10": -4.51, "optB88-vdW": -4.55, "BEEF-vdW": -3.4}, "energy_per_area_in_rev-vdW-DF2_eV_per_nm²": -12.6, "change_of_work_function_eV": {"rev-vdW-DF2": -1.18, "r²SCAN+rVV10": -1.21, "optB88-vdW": -1.18, "BEEF-vdW": -1.12}, "tilt_of_each_tail_degrees": [54, 59], "thickness_Å": 9.7, "gauche_bonds_within_the_cell's_tails": 0, "each_molecule's_bonds_to_the_face_Å": ["O–Sn 2.10, O–Sn 2.12", "O–Sn 2.07"], "packings_relaxed_with_the_potential": 479, "DFT's_other_packings_above_it_eV_per_molecule": [0.05, 0.08], "doubts": ["Some of these results are doubtful; see the notes after them."], "notes_on_the_results": {"doubts": ["A proton has passed between the cell's heads, which hold 0 and 2 acidic H, so the equation gives only their average form."]}}, {"molecules_per_nm²": 2.33, "area_per_molecule_Å²": 42.9, "molecules_in_the_cell": 1, "k_points": "3×3", "energy_of_the_equation_per_molecule_eV": {"rev-vdW-DF2": -4.42, "r²SCAN+rVV10": -5.0, "optB88-vdW": -4.87, "BEEF-vdW": -3.74}, "energy_per_area_in_rev-vdW-DF2_eV_per_nm²": -10.3, "change_of_work_function_eV": {"rev-vdW-DF2": -1.15, "r²SCAN+rVV10": -1.17, "optB88-vdW": -1.14, "BEEF-vdW": -1.05}, "tilt_of_each_tail_degrees": [65], "thickness_Å": 8.0, "gauche_bonds_within_the_cell's_tails": 0, "each_molecule's_bonds_to_the_face_Å": ["O–Sn 2.06, O–Sn 2.07"], "packings_relaxed_with_the_potential": 240, "DFT's_other_packings_above_it_eV_per_molecule": [0.02, 0.15], "notes_on_the_results": {"doubts": ["Protons moved as it relaxed. In each cell the molecules have given 2 to the face, where by the equation they give 1. The values are of the relaxed structure."]}}], "between_the_densities": {"molecules_per_nm²_with_the_lowest_energy_per_molecule": {"rev-vdW-DF2": 2.33, "r²SCAN+rVV10": 2.33, "optB88-vdW": 2.33, "BEEF-vdW": 2.33}, "one_density_is_within_0.05_eV_of_the_lowest_in_every_method": true, "energy_of_each_added_molecule_eV": {"from 2.33 to 3.11 per nm²": {"rev-vdW-DF2": -3.0, "r²SCAN+rVV10": -3.0, "optB88-vdW": -3.6, "BEEF-vdW": -2.4}, "from 3.11 to 4.66 per nm²": {"rev-vdW-DF2": -1.8, "r²SCAN+rVV10": -2.0, "optB88-vdW": -2.4, "BEEF-vdW": -0.9}}, "note": "An added molecule's energy is a small difference between two layers, which magnifies their errors several times."}, "structure_of_one_layer": {"molecules_per_nm²": 3.11, "cell_Å": [[-9.087, 1.833, 0.0], [1.224, -7.332, 0.0], [0.0, 0.0, 48.0]], "atoms_Å": ["O -4.55 0.92 1.00 held", "Sn -2.62 -1.83 2.57 held", "Sn -2.01 -5.50 2.16 held", "O -2.03 0.10 2.29 held", "O -3.22 -3.77 2.29 held", "O -4.55 0.92 3.62 held", "O -2.62 -1.83 4.56 held", "Sn -4.55 0.92 5.63 held", "Sn -3.93 -2.75 5.90 held", "O -2.76 -4.42 5.74 held", "O -1.26 -6.58 5.75 held", "O -2.62 -1.83 7.17 held", "O -4.54 0.91 7.77", "Sn -2.61 -1.83 9.24", "Sn -2.01 -5.50 9.11", "O -2.05 0.15 9.19", "O -3.19 -3.81 9.20", "O -4.56 0.92 10.44", "O 0.05 -0.06 11.30", "Sn -4.52 0.91 12.51", "Sn -3.93 -2.75 12.55", "O -2.75 -4.43 12.47", "O -1.24 -6.61 12.45", "O -2.68 -1.81 13.95", "O -0.70 -4.58 1.00 held", "Sn -0.00 -0.00 2.57 held", "Sn 0.61 -3.67 2.16 held", "O -7.27 -3.56 2.29 held", "O -0.60 -1.94 2.29 held", "O -0.70 -4.58 3.62 held", "O -0.00 0.00 4.56 held", "Sn -0.70 -4.58 5.63 held", "Sn -1.31 -0.92 5.90 held", "O -0.14 -2.59 5.74 held", "O -7.72 -2.91 5.75 held", "O -0.00 -0.00 7.17 held", "O -0.70 -4.58 7.78", "Sn 0.00 -0.00 9.25", "Sn 0.61 -3.67 9.11", "O -7.30 -3.52 9.19", "O -0.56 -1.98 9.17", "O -0.69 -4.58 10.45", "O -5.28 -3.70 11.31", "Sn -0.68 -4.63 12.55", "Sn -1.27 -0.93 12.66", "O -0.13 -2.64 12.64", "O -7.71 -2.93 12.56", "O -0.01 -0.01 13.97", "O -7.17 -0.92 1.00 held", "Sn -5.24 -3.67 2.57 held", "Sn -5.86 -0.00 2.16 held", "O -4.65 -1.73 2.29 held", "O -5.84 -5.60 2.29 held", "O -7.17 -0.92 3.62 held", "O -5.24 -3.67 4.56 held", "Sn -7.17 -0.92 5.63 held", "Sn -6.56 -4.58 5.90 held", "O -6.61 1.08 5.74 held", "O -5.10 -1.08 5.75 held", "O -5.24 -3.67 7.17 held", "O -7.16 -0.93 7.78", "Sn -5.25 -3.68 9.25", "Sn -5.85 -0.01 9.09", "O -4.68 -1.69 9.22", "O -5.81 -5.65 9.17", "O -7.17 -0.90 10.46", "O -2.58 -1.83 11.30", "Sn -7.16 -0.94 12.54", "Sn -6.56 -4.62 12.69", "O -6.57 1.05 12.69", "O -5.09 -1.07 12.54", "O -5.21 -3.61 13.96", "O -0.91 -4.80 14.63", "P -2.25 -5.09 15.36", "O -3.12 -3.84 15.52", "O -3.08 -6.24 14.61", "C -1.89 -5.80 16.98", "C -1.37 -7.24 17.00", "C -1.22 -7.75 18.43", "C -0.85 -9.23 18.53", "C -0.62 -9.67 19.98", "C -0.31 -11.16 20.13", "C -0.01 -11.58 21.57", "C 0.28 -13.08 21.71", "C 0.62 -13.50 23.15", "C 0.90 -14.96 23.28", "C 2.08 -15.49 23.62", "H -2.56 -2.46 14.71", "H -2.84 -5.73 17.54", "H -1.19 -5.11 17.48", "H -2.08 -7.90 16.45", "H -0.41 -7.31 16.46", "H -0.45 -7.15 18.95", "H -2.16 -7.57 18.98", "H -1.65 -9.84 18.07", "H 0.06 -9.42 17.93", "H 0.20 -9.08 20.42", "H -1.51 -9.43 20.59", "H 0.56 -11.43 19.49", "H -1.16 -11.76 19.75", "H 0.86 -11.01 21.94", "H -0.86 -11.30 22.22", "H 1.12 -13.36 21.05", "H -0.59 -13.66 21.36", "H -0.23 -13.22 23.81", "H 1.49 -12.92 23.51", "H 0.06 -15.64 23.04", "H 2.94 -14.86 23.86", "H 2.22 -16.57 23.68", "O -5.98 0.25 16.41", "P -7.32 -0.44 15.95", "O -8.49 0.57 15.98", "O -7.10 -1.12 14.60", "C -7.66 -1.70 17.17", "C -6.47 -2.64 17.44", "C -6.89 -3.80 18.34", "C -5.72 -4.70 18.75", "C -6.18 -5.87 19.62", "C -5.05 -6.82 20.02", "C -5.53 -7.96 20.92", "C -4.42 -8.93 21.32", "C -4.92 -10.09 22.19", "C -3.85 -11.08 22.53", "C -3.47 -11.41 23.77", "H -4.62 -3.93 14.72", "H -8.52 -2.26 16.76", "H -7.99 -1.20 18.10", "H -6.09 -3.03 16.48", "H -5.65 -2.07 17.90", "H -7.38 -3.40 19.25", "H -7.65 -4.41 17.82", "H -5.22 -5.08 17.84", "H -4.96 -4.10 19.29", "H -6.68 -5.49 20.53", "H -6.96 -6.44 19.07", "H -4.26 -6.25 20.55", "H -4.58 -7.23 19.11", "H -6.00 -7.54 21.83", "H -6.33 -8.52 20.40", "H -3.63 -8.38 21.87", "H -3.94 -9.33 20.41", "H -5.73 -10.61 21.63", "H -5.38 -9.70 23.11", "H -3.33 -11.54 21.68", "H -3.96 -10.98 24.65", "H -2.67 -12.13 23.95", "H -5.35 0.51 15.65", "H 0.35 -0.68 15.06"]}, "run_times": ["rev-vdW-DF2 relaxation of a molecule in VASP, with the learned potential PET-MAD-S choosing the steps, 3 runs (38 atoms): 414 to 546 s each on 32 vCPUs (AMD EPYC, Intel Xeon).", "single points of a molecule in VASP, in rev-vdW-DF2, optB88-vdW, BEEF-vdW (38 atoms): 464 s on 32 vCPUs (AMD EPYC).", "single points of a molecule in VASP, in r²SCAN+rVV10 (38 atoms): 563 s on 32 vCPUs (AMD EPYC).", "search over packings with the learned potential PET-MAD-S and D3, 20 runs (74 to 148 atoms): 1,035 to 2,046 s each on 32 vCPUs (AMD EPYC).", "rev-vdW-DF2 relaxation in VASP, with the learned potential PET-MAD-S choosing the steps, 12 runs (72 to 148 atoms): 750 to 4,903 s each on 32 vCPUs (AMD EPYC).", "rev-vdW-DF2 relaxation in VASP, with the learned potential PET-MAD-S choosing the steps, 4 runs (48 atoms): 733 to 1,388 s each on 16 vCPUs (AMD EPYC).", "single points in VASP, in rev-vdW-DF2, optB88-vdW, BEEF-vdW, 4 runs (72 to 148 atoms): 565 to 1,672 s each on 32 vCPUs (AMD EPYC, Intel Xeon).", "single points in VASP, in r²SCAN+rVV10, 6 runs (48 to 148 atoms): 900 to 9,545 s each on 32 vCPUs (AMD EPYC, Intel Xeon).", "single points in VASP, in rev-vdW-DF2, with spin, 3 runs (86 to 148 atoms): 698 to 1,285 s each on 32 vCPUs (AMD EPYC, Intel Xeon).", "single points in VASP, in rev-vdW-DF2, optB88-vdW, BEEF-vdW, 2 runs (48 atoms): 1,268 to 2,372 s each on 16 vCPUs (AMD EPYC, Intel Xeon).", "search over packings with the learned potential PET-MAD-S and D3, 10 runs (61 to 86 atoms): 212 to 696 s each on 16 vCPUs (AMD EPYC, Intel Xeon)."]}